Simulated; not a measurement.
{"series": "Thermal ALD from Ni(iPr-amd)2 and SiH4", "what_changes": "the film or its face", "about": "These values are gathered from the members' own records, and the series may have further members that aren't given here. A pair of members is compared in the methods that have both. The methods disagree on it if two put it in opposite orders, each by more than any stated margin, and it's otherwise too close to tell if one is within that margin. Signs are counted likewise. A percentage is null where the mean size is within the margin. Agreement between methods doesn't show that they're right.", "quantities": [{"quantity": "the lowest temperature at which the precursor by itself goes on depositing its metal, or a carbide, nitride, oxide or phosphide of it, in K", "methods_and_checks": ["Our own mean-field simulations of thermal ALD on one face of the film, every 25 °C from 50 to 650 °C, with rate constants from plane-wave DFT: rev-vdW-DF2's structures and vibrations, and each functional's single points. Doses are 10 Pa of the precursor for 2 s and 100 Pa of each co-reactant for 10 s. optB88-vdW is close kin to rev-vdW-DF2, and RPBE has no dispersion, which can give a molecule a false barrier to landing. The model has only the film's own surface and buries free carbon only where a quantity says so, so it can miss the decomposition that ends a real window. It assumes that by-products never return, so that an uphill cycle can run, that a dose of Si or B limits itself, and that just one layer of a compound film can react in a cycle, and mixes freely. It also assumes that H and a co-reactant's own species don't crowd the precursor's, though in DFT's layers they do. Many windows rest on that, so a note gives rev-vdW-DF2's value with shared crowding where it differs. Each cycle has its own list of steps, whose choice can change a carbon-bearing precursor's growth hundreds of times, and decide whether there is any. A full layer can jam, since a step's products need their whole size in it, which can give a false lack of growth. Growth can be very sensitive to those sizes: making one residue 7% smaller cut one cycle's a hundredfold, and giving fragments that differ only in H their own sizes, in place of one, moved some onsets by over 200 K, in several functionals alike. Growth counts as the film's where it's near its composition, the precursor doesn't go on depositing with its residues, and no one foreign solid stays favoured, with over one atom a nm² of its foreign elements on the face, through all the doses (in unlimited growth, the precursor's) of the last cycle, or of most of the last ones where they swing. One usually is after some dose, so a real film may be impure. Growth doesn't count as self-limited where a longer dose of the precursor, or of a co-reactant with Al or Zn, was found to raise the deposit steeply, to several layers. All four functionals put every checked deposition from a halide, a carbonyl or RuO4 too far uphill, by about half of its enthalpy's mean size, so a lack of growth, or etching, may be false even where they agree. This model missed our pass mark against published processes (70% of each outcome right, and temperatures within 50 K, better than guessing their median and 75% in order). So did an earlier version, whose cases guided its changes. It ran at its own doses, on flat faces, and is fitted to no case, but wasn't built blind to any. Growth counted, self-limited or not, at any temperature that the paper tried, unless one foreign solid stayed favoured. The figures are rev-vdW-DF2's. Its new cases are too few for a pass. Of 6 processes that grew the metal, it grew it in 3, but all of those are just old cases with one more dose. In 6 that grew an oxide or a nitride, it grew no metal, but nothing else either. For 7 precursors, its temperatures of decomposition were a mean 219 K from the published ones (42% of the absolute temperature; +162 K with its sign), or 120 K (23%; +40 K) if their carbon can become graphite, against 85 K for guessing their median. Many of the published ones are only upper bounds, and one is disputed. On the old cases, which are no test of the changes, it grew the metal in 19 of the 24 that did (RPBE in 4, and rev-vdW-DF2 in 2 if every adsorbate crowds every other), and wrongly in 3 of the 11 that didn't. It was off by 78 K (16%; +58 K) in 18 lowest reported temperatures of growth, against 47 K for guessing, and by 267 K (50%; +255 K) in 8 of decomposition, or 126 K (24%; +37 K) with graphite, against 86 K. Temperatures outside 50 to 650 °C count as those ends, and without graphite 9 of the 15 precursors didn't decompose below 650 °C. Most of the processes that grew the metal burn the ligands of Ru, Rh or Ir, and none confirms the model's growth from a chloride, or of a silicide or an aluminide. The model also missed our pass mark on published processes for Co, Cu, Ni, Pt, W and four nitrides, with no silicide or aluminide among them. They were listed beforehand, but the model was then changed after runs on closely related cycles, and a few weren't calculated. In rev-vdW-DF2 it grew the metal in 13 of 15 that did (7 if every adsorbate crowds every other, and 4 in RPBE), though two of those were only a Cu precursor's own decomposition. The count stayed at 13 until more of nitrogen's steps were added, which made it 14, but that came after these results had been seen, so the gain is no test. It grew the metal in just 2 of 12 more that had been set aside as poorer tests. It grew a conducting nitride in 2 of 10 that did, and only from 450 °C. Of 28 that gave an oxide, another nitride or nothing, it wrongly grew the conductor in 11 (4 with that crowding), and nothing in 14. With O₂ or O₃ as the only co-reactant, all 12 processes of Co, Cu, Ni and W really gave oxides, but it gave the metal in 7. It was off by a mean 122 K (23% of the absolute temperature; +89 K with its sign) in 11 lowest reported temperatures of growth, most of all on the nitrides, against 79 K for guessing their median. In 11 temperatures of decomposition, many only bounds and none on Cu or Ni, it was off by 264 K (51%; +264 K), or 135 K (26%; +84 K) with graphite, against 66 K. Those figures count as 650 °C the 2 that didn't grow below that, and the 7 that didn't decompose (1 with graphite)."], "members": [{"member": "NiSi(010)", "note": "No temperature can be given in optB88-vdW and RPBE. Any metal from the precursor by itself grows at this compound face's rates, though it would soon cover the face, so such growth may be false. As the precursor lands, a ligand already lets go of much of its hold on the metal, so its binding includes that, and its first barriers aren't those of the whole molecule. Whether a search finds such a form is partly chance, and can make similar precursors' binding differ by over 2 eV. The precursor's carbon has no sink in the model's main runs, so any that stays shuts the face, and limits the growth by assumption. A lack of deposition by the precursor alone, or a window's upper end, is therefore no sign that it's stable. In the other limit, if its carbon can also become graphite with no barrier, which may be too easy, the precursor alone still stops up to 650 °C in rev-vdW-DF2. Other residues, or fragments that don't reach bare C, can still shut the face, so that is no sign of stability either. Near or below the simulated amounts of N*, DFT's layers rebuild the face or react, so their saturation is unsure, and a real face may go on reacting.", "rev-vdW-DF2": 873.0, "r²SCAN+rVV10": 923.0}, {"member": "NiSi(111)", "note": "No temperature can be given in rev-vdW-DF2, r²SCAN+rVV10 and RPBE. Any metal from the precursor by itself grows at this compound face's rates, though it would soon cover the face, so such growth may be false. At 550 to 600 °C in optB88-vdW the deposit rises in step with the precursor's dose, though the precursor alone deposits almost nothing. That run has only the shared steps, and may crowd the precursor's own O, N or Si differently, so either result may be false. As the precursor lands, a ligand already lets go of much of its hold on the metal, so its binding includes that, and its first barriers aren't those of the whole molecule. Whether a search finds such a form is partly chance, and can make similar precursors' binding differ by over 2 eV. The precursor's carbon has no sink in the model's main runs, so any that stays shuts the face, and limits the growth by assumption. A lack of deposition by the precursor alone, or a window's upper end, is therefore no sign that it's stable. Only bare C atoms and chains become graphite, so any other fragments can jam the face, and delay that by over 100 K.", "optB88-vdW": 748.0}, {"member": "NiSi₂(111)", "note": "No temperature can be given in RPBE. With shared crowding, 773 K. Any metal from the precursor by itself grows at this compound face's rates, though it would soon cover the face, so such growth may be false. As the precursor lands, a ligand already lets go of much of its hold on the metal, so its binding includes that, and its first barriers aren't those of the whole molecule. Whether a search finds such a form is partly chance, and can make similar precursors' binding differ by over 2 eV. The precursor's carbon has no sink in the model's main runs, so any that stays shuts the face, and limits the growth by assumption. A lack of deposition by the precursor alone, or a window's upper end, is therefore no sign that it's stable. Only bare C atoms and chains become graphite, so any other fragments can jam the face, and delay that by over 100 K.", "r²SCAN+rVV10": 673.0}, {"member": "δ-Ni₂Si(100)", "note": "No temperature can be given in RPBE. Perhaps lower in optB88-vdW. With shared crowding, 323 K. Any metal from the precursor by itself grows at this compound face's rates, though it would soon cover the face, so such growth may be false. The precursor's carbon has no sink in the model's main runs, so any that stays shuts the face, and limits the growth by assumption. A lack of deposition by the precursor alone, or a window's upper end, is therefore no sign that it's stable. In the other limit, if its carbon can also become graphite with no barrier, which may be too easy, the precursor alone first goes on depositing at 200 °C in rev-vdW-DF2. Only bare C atoms and chains become graphite, so any other fragments can jam the face, and delay that by over 100 K.", "rev-vdW-DF2": 473.0, "r²SCAN+rVV10": 548.0, "optB88-vdW": 323.0}]}, {"quantity": "the lowest temperature at which one dose of the precursor by itself leaves a C atom a nm² in broken ligands, in K", "methods_and_checks": ["Our own mean-field simulations of thermal ALD on one face of the film, every 25 °C from 50 to 650 °C, with rate constants from plane-wave DFT: rev-vdW-DF2's structures and vibrations, and each functional's single points. Doses are 10 Pa of the precursor for 2 s and 100 Pa of each co-reactant for 10 s. optB88-vdW is close kin to rev-vdW-DF2, and RPBE has no dispersion, which can give a molecule a false barrier to landing. The model has only the film's own surface and buries free carbon only where a quantity says so, so it can miss the decomposition that ends a real window. It assumes that by-products never return, so that an uphill cycle can run, that a dose of Si or B limits itself, and that just one layer of a compound film can react in a cycle, and mixes freely. It also assumes that H and a co-reactant's own species don't crowd the precursor's, though in DFT's layers they do. Many windows rest on that, so a note gives rev-vdW-DF2's value with shared crowding where it differs. Each cycle has its own list of steps, whose choice can change a carbon-bearing precursor's growth hundreds of times, and decide whether there is any. A full layer can jam, since a step's products need their whole size in it, which can give a false lack of growth. Growth can be very sensitive to those sizes: making one residue 7% smaller cut one cycle's a hundredfold, and giving fragments that differ only in H their own sizes, in place of one, moved some onsets by over 200 K, in several functionals alike. Growth counts as the film's where it's near its composition, the precursor doesn't go on depositing with its residues, and no one foreign solid stays favoured, with over one atom a nm² of its foreign elements on the face, through all the doses (in unlimited growth, the precursor's) of the last cycle, or of most of the last ones where they swing. One usually is after some dose, so a real film may be impure. Growth doesn't count as self-limited where a longer dose of the precursor, or of a co-reactant with Al or Zn, was found to raise the deposit steeply, to several layers. All four functionals put every checked deposition from a halide, a carbonyl or RuO4 too far uphill, by about half of its enthalpy's mean size, so a lack of growth, or etching, may be false even where they agree. This model missed our pass mark against published processes (70% of each outcome right, and temperatures within 50 K, better than guessing their median and 75% in order). So did an earlier version, whose cases guided its changes. It ran at its own doses, on flat faces, and is fitted to no case, but wasn't built blind to any. Growth counted, self-limited or not, at any temperature that the paper tried, unless one foreign solid stayed favoured. The figures are rev-vdW-DF2's. Its new cases are too few for a pass. Of 6 processes that grew the metal, it grew it in 3, but all of those are just old cases with one more dose. In 6 that grew an oxide or a nitride, it grew no metal, but nothing else either. For 7 precursors, its temperatures of decomposition were a mean 219 K from the published ones (42% of the absolute temperature; +162 K with its sign), or 120 K (23%; +40 K) if their carbon can become graphite, against 85 K for guessing their median. Many of the published ones are only upper bounds, and one is disputed. On the old cases, which are no test of the changes, it grew the metal in 19 of the 24 that did (RPBE in 4, and rev-vdW-DF2 in 2 if every adsorbate crowds every other), and wrongly in 3 of the 11 that didn't. It was off by 78 K (16%; +58 K) in 18 lowest reported temperatures of growth, against 47 K for guessing, and by 267 K (50%; +255 K) in 8 of decomposition, or 126 K (24%; +37 K) with graphite, against 86 K. Temperatures outside 50 to 650 °C count as those ends, and without graphite 9 of the 15 precursors didn't decompose below 650 °C. Most of the processes that grew the metal burn the ligands of Ru, Rh or Ir, and none confirms the model's growth from a chloride, or of a silicide or an aluminide. The model also missed our pass mark on published processes for Co, Cu, Ni, Pt, W and four nitrides, with no silicide or aluminide among them. They were listed beforehand, but the model was then changed after runs on closely related cycles, and a few weren't calculated. In rev-vdW-DF2 it grew the metal in 13 of 15 that did (7 if every adsorbate crowds every other, and 4 in RPBE), though two of those were only a Cu precursor's own decomposition. The count stayed at 13 until more of nitrogen's steps were added, which made it 14, but that came after these results had been seen, so the gain is no test. It grew the metal in just 2 of 12 more that had been set aside as poorer tests. It grew a conducting nitride in 2 of 10 that did, and only from 450 °C. Of 28 that gave an oxide, another nitride or nothing, it wrongly grew the conductor in 11 (4 with that crowding), and nothing in 14. With O₂ or O₃ as the only co-reactant, all 12 processes of Co, Cu, Ni and W really gave oxides, but it gave the metal in 7. It was off by a mean 122 K (23% of the absolute temperature; +89 K with its sign) in 11 lowest reported temperatures of growth, most of all on the nitrides, against 79 K for guessing their median. In 11 temperatures of decomposition, many only bounds and none on Cu or Ni, it was off by 264 K (51%; +264 K), or 135 K (26%; +84 K) with graphite, against 66 K. Those figures count as 650 °C the 2 that didn't grow below that, and the 7 that didn't decompose (1 with graphite)."], "members": [{"member": "NiSi(010)", "note": "Perhaps lower in rev-vdW-DF2, r²SCAN+rVV10, optB88-vdW and RPBE. Any metal from the precursor by itself grows at this compound face's rates, though it would soon cover the face, so such growth may be false. As the precursor lands, a ligand already lets go of much of its hold on the metal, so its binding includes that, and its first barriers aren't those of the whole molecule. Whether a search finds such a form is partly chance, and can make similar precursors' binding differ by over 2 eV. The precursor's carbon has no sink in the model's main runs, so any that stays shuts the face, and limits the growth by assumption. A lack of deposition by the precursor alone, or a window's upper end, is therefore no sign that it's stable. In the other limit, if its carbon can also become graphite with no barrier, which may be too easy, the precursor alone still stops up to 650 °C in rev-vdW-DF2. Other residues, or fragments that don't reach bare C, can still shut the face, so that is no sign of stability either. Near or below the simulated amounts of N*, DFT's layers rebuild the face or react, so their saturation is unsure, and a real face may go on reacting.", "rev-vdW-DF2": 323.0, "r²SCAN+rVV10": 323.0, "optB88-vdW": 323.0, "RPBE": 323.0}, {"member": "NiSi(111)", "note": "None up to 923 K in RPBE. Perhaps lower in rev-vdW-DF2, r²SCAN+rVV10 and optB88-vdW. Any metal from the precursor by itself grows at this compound face's rates, though it would soon cover the face, so such growth may be false. At 550 to 600 °C in optB88-vdW the deposit rises in step with the precursor's dose, though the precursor alone deposits almost nothing. That run has only the shared steps, and may crowd the precursor's own O, N or Si differently, so either result may be false. As the precursor lands, a ligand already lets go of much of its hold on the metal, so its binding includes that, and its first barriers aren't those of the whole molecule. Whether a search finds such a form is partly chance, and can make similar precursors' binding differ by over 2 eV. The precursor's carbon has no sink in the model's main runs, so any that stays shuts the face, and limits the growth by assumption. A lack of deposition by the precursor alone, or a window's upper end, is therefore no sign that it's stable. Only bare C atoms and chains become graphite, so any other fragments can jam the face, and delay that by over 100 K.", "rev-vdW-DF2": 323.0, "r²SCAN+rVV10": 323.0, "optB88-vdW": 323.0}, {"member": "NiSi₂(111)", "note": "None up to 923 K in RPBE. Any metal from the precursor by itself grows at this compound face's rates, though it would soon cover the face, so such growth may be false. As the precursor lands, a ligand already lets go of much of its hold on the metal, so its binding includes that, and its first barriers aren't those of the whole molecule. Whether a search finds such a form is partly chance, and can make similar precursors' binding differ by over 2 eV. The precursor's carbon has no sink in the model's main runs, so any that stays shuts the face, and limits the growth by assumption. A lack of deposition by the precursor alone, or a window's upper end, is therefore no sign that it's stable. Only bare C atoms and chains become graphite, so any other fragments can jam the face, and delay that by over 100 K."}, {"member": "δ-Ni₂Si(100)", "note": "None up to 923 K in RPBE. Perhaps lower in rev-vdW-DF2, r²SCAN+rVV10 and optB88-vdW. Any metal from the precursor by itself grows at this compound face's rates, though it would soon cover the face, so such growth may be false. The precursor's carbon has no sink in the model's main runs, so any that stays shuts the face, and limits the growth by assumption. A lack of deposition by the precursor alone, or a window's upper end, is therefore no sign that it's stable. In the other limit, if its carbon can also become graphite with no barrier, which may be too easy, the precursor alone first goes on depositing at 200 °C in rev-vdW-DF2. Only bare C atoms and chains become graphite, so any other fragments can jam the face, and delay that by over 100 K.", "rev-vdW-DF2": 323.0, "r²SCAN+rVV10": 323.0, "optB88-vdW": 323.0}]}, {"quantity": "the lowest temperature at which the precursor by itself goes on depositing if its carbon can also become graphite with no barrier, in K", "methods_and_checks": ["Our own mean-field simulations of thermal ALD on one face of the film, every 25 °C from 50 to 650 °C, with rate constants from plane-wave DFT: rev-vdW-DF2's structures and vibrations, and each functional's single points. Doses are 10 Pa of the precursor for 2 s and 100 Pa of each co-reactant for 10 s. optB88-vdW is close kin to rev-vdW-DF2, and RPBE has no dispersion, which can give a molecule a false barrier to landing. The model has only the film's own surface and buries free carbon only where a quantity says so, so it can miss the decomposition that ends a real window. It assumes that by-products never return, so that an uphill cycle can run, that a dose of Si or B limits itself, and that just one layer of a compound film can react in a cycle, and mixes freely. It also assumes that H and a co-reactant's own species don't crowd the precursor's, though in DFT's layers they do. Many windows rest on that, so a note gives rev-vdW-DF2's value with shared crowding where it differs. Each cycle has its own list of steps, whose choice can change a carbon-bearing precursor's growth hundreds of times, and decide whether there is any. A full layer can jam, since a step's products need their whole size in it, which can give a false lack of growth. Growth can be very sensitive to those sizes: making one residue 7% smaller cut one cycle's a hundredfold, and giving fragments that differ only in H their own sizes, in place of one, moved some onsets by over 200 K, in several functionals alike. Growth counts as the film's where it's near its composition, the precursor doesn't go on depositing with its residues, and no one foreign solid stays favoured, with over one atom a nm² of its foreign elements on the face, through all the doses (in unlimited growth, the precursor's) of the last cycle, or of most of the last ones where they swing. One usually is after some dose, so a real film may be impure. Growth doesn't count as self-limited where a longer dose of the precursor, or of a co-reactant with Al or Zn, was found to raise the deposit steeply, to several layers. All four functionals put every checked deposition from a halide, a carbonyl or RuO4 too far uphill, by about half of its enthalpy's mean size, so a lack of growth, or etching, may be false even where they agree. This model missed our pass mark against published processes (70% of each outcome right, and temperatures within 50 K, better than guessing their median and 75% in order). So did an earlier version, whose cases guided its changes. It ran at its own doses, on flat faces, and is fitted to no case, but wasn't built blind to any. Growth counted, self-limited or not, at any temperature that the paper tried, unless one foreign solid stayed favoured. The figures are rev-vdW-DF2's. Its new cases are too few for a pass. Of 6 processes that grew the metal, it grew it in 3, but all of those are just old cases with one more dose. In 6 that grew an oxide or a nitride, it grew no metal, but nothing else either. For 7 precursors, its temperatures of decomposition were a mean 219 K from the published ones (42% of the absolute temperature; +162 K with its sign), or 120 K (23%; +40 K) if their carbon can become graphite, against 85 K for guessing their median. Many of the published ones are only upper bounds, and one is disputed. On the old cases, which are no test of the changes, it grew the metal in 19 of the 24 that did (RPBE in 4, and rev-vdW-DF2 in 2 if every adsorbate crowds every other), and wrongly in 3 of the 11 that didn't. It was off by 78 K (16%; +58 K) in 18 lowest reported temperatures of growth, against 47 K for guessing, and by 267 K (50%; +255 K) in 8 of decomposition, or 126 K (24%; +37 K) with graphite, against 86 K. Temperatures outside 50 to 650 °C count as those ends, and without graphite 9 of the 15 precursors didn't decompose below 650 °C. Most of the processes that grew the metal burn the ligands of Ru, Rh or Ir, and none confirms the model's growth from a chloride, or of a silicide or an aluminide. The model also missed our pass mark on published processes for Co, Cu, Ni, Pt, W and four nitrides, with no silicide or aluminide among them. They were listed beforehand, but the model was then changed after runs on closely related cycles, and a few weren't calculated. In rev-vdW-DF2 it grew the metal in 13 of 15 that did (7 if every adsorbate crowds every other, and 4 in RPBE), though two of those were only a Cu precursor's own decomposition. The count stayed at 13 until more of nitrogen's steps were added, which made it 14, but that came after these results had been seen, so the gain is no test. It grew the metal in just 2 of 12 more that had been set aside as poorer tests. It grew a conducting nitride in 2 of 10 that did, and only from 450 °C. Of 28 that gave an oxide, another nitride or nothing, it wrongly grew the conductor in 11 (4 with that crowding), and nothing in 14. With O₂ or O₃ as the only co-reactant, all 12 processes of Co, Cu, Ni and W really gave oxides, but it gave the metal in 7. It was off by a mean 122 K (23% of the absolute temperature; +89 K with its sign) in 11 lowest reported temperatures of growth, most of all on the nitrides, against 79 K for guessing their median. In 11 temperatures of decomposition, many only bounds and none on Cu or Ni, it was off by 264 K (51%; +264 K), or 135 K (26%; +84 K) with graphite, against 66 K. Those figures count as 650 °C the 2 that didn't grow below that, and the 7 that didn't decompose (1 with graphite)."], "members": [{"member": "NiSi(010)", "note": "No temperature can be given in rev-vdW-DF2, r²SCAN+rVV10, optB88-vdW and RPBE. Any metal from the precursor by itself grows at this compound face's rates, though it would soon cover the face, so such growth may be false. As the precursor lands, a ligand already lets go of much of its hold on the metal, so its binding includes that, and its first barriers aren't those of the whole molecule. Whether a search finds such a form is partly chance, and can make similar precursors' binding differ by over 2 eV. The precursor's carbon has no sink in the model's main runs, so any that stays shuts the face, and limits the growth by assumption. A lack of deposition by the precursor alone, or a window's upper end, is therefore no sign that it's stable. In the other limit, if its carbon can also become graphite with no barrier, which may be too easy, the precursor alone still stops up to 650 °C in rev-vdW-DF2. Other residues, or fragments that don't reach bare C, can still shut the face, so that is no sign of stability either. Near or below the simulated amounts of N*, DFT's layers rebuild the face or react, so their saturation is unsure, and a real face may go on reacting."}, {"member": "NiSi(111)", "note": "No temperature can be given in RPBE. Any metal from the precursor by itself grows at this compound face's rates, though it would soon cover the face, so such growth may be false. At 550 to 600 °C in optB88-vdW the deposit rises in step with the precursor's dose, though the precursor alone deposits almost nothing. That run has only the shared steps, and may crowd the precursor's own O, N or Si differently, so either result may be false. As the precursor lands, a ligand already lets go of much of its hold on the metal, so its binding includes that, and its first barriers aren't those of the whole molecule. Whether a search finds such a form is partly chance, and can make similar precursors' binding differ by over 2 eV. The precursor's carbon has no sink in the model's main runs, so any that stays shuts the face, and limits the growth by assumption. A lack of deposition by the precursor alone, or a window's upper end, is therefore no sign that it's stable. Only bare C atoms and chains become graphite, so any other fragments can jam the face, and delay that by over 100 K.", "r²SCAN+rVV10": 698.0, "optB88-vdW": 673.0}, {"member": "NiSi₂(111)", "note": "No temperature can be given in RPBE. With shared crowding, none. Any metal from the precursor by itself grows at this compound face's rates, though it would soon cover the face, so such growth may be false. As the precursor lands, a ligand already lets go of much of its hold on the metal, so its binding includes that, and its first barriers aren't those of the whole molecule. Whether a search finds such a form is partly chance, and can make similar precursors' binding differ by over 2 eV. The precursor's carbon has no sink in the model's main runs, so any that stays shuts the face, and limits the growth by assumption. A lack of deposition by the precursor alone, or a window's upper end, is therefore no sign that it's stable. Only bare C atoms and chains become graphite, so any other fragments can jam the face, and delay that by over 100 K.", "r²SCAN+rVV10": 673.0}, {"member": "δ-Ni₂Si(100)", "note": "No temperature can be given in RPBE. Perhaps lower in optB88-vdW. With shared crowding, 323 K. Any metal from the precursor by itself grows at this compound face's rates, though it would soon cover the face, so such growth may be false. The precursor's carbon has no sink in the model's main runs, so any that stays shuts the face, and limits the growth by assumption. A lack of deposition by the precursor alone, or a window's upper end, is therefore no sign that it's stable. In the other limit, if its carbon can also become graphite with no barrier, which may be too easy, the precursor alone first goes on depositing at 200 °C in rev-vdW-DF2. Only bare C atoms and chains become graphite, so any other fragments can jam the face, and delay that by over 100 K.", "rev-vdW-DF2": 473.0, "r²SCAN+rVV10": 548.0, "optB88-vdW": 323.0}]}, {"quantity": "the width of the film's window of self-limited growth up to 400 °C, in K (25 for each temperature in it)", "methods_and_checks": ["Our own mean-field simulations of thermal ALD on one face of the film, every 25 °C from 50 to 650 °C, with rate constants from plane-wave DFT: rev-vdW-DF2's structures and vibrations, and each functional's single points. Doses are 10 Pa of the precursor for 2 s and 100 Pa of each co-reactant for 10 s. optB88-vdW is close kin to rev-vdW-DF2, and RPBE has no dispersion, which can give a molecule a false barrier to landing. The model has only the film's own surface and buries free carbon only where a quantity says so, so it can miss the decomposition that ends a real window. It assumes that by-products never return, so that an uphill cycle can run, that a dose of Si or B limits itself, and that just one layer of a compound film can react in a cycle, and mixes freely. It also assumes that H and a co-reactant's own species don't crowd the precursor's, though in DFT's layers they do. Many windows rest on that, so a note gives rev-vdW-DF2's value with shared crowding where it differs. Each cycle has its own list of steps, whose choice can change a carbon-bearing precursor's growth hundreds of times, and decide whether there is any. A full layer can jam, since a step's products need their whole size in it, which can give a false lack of growth. Growth can be very sensitive to those sizes: making one residue 7% smaller cut one cycle's a hundredfold, and giving fragments that differ only in H their own sizes, in place of one, moved some onsets by over 200 K, in several functionals alike. Growth counts as the film's where it's near its composition, the precursor doesn't go on depositing with its residues, and no one foreign solid stays favoured, with over one atom a nm² of its foreign elements on the face, through all the doses (in unlimited growth, the precursor's) of the last cycle, or of most of the last ones where they swing. One usually is after some dose, so a real film may be impure. Growth doesn't count as self-limited where a longer dose of the precursor, or of a co-reactant with Al or Zn, was found to raise the deposit steeply, to several layers. All four functionals put every checked deposition from a halide, a carbonyl or RuO4 too far uphill, by about half of its enthalpy's mean size, so a lack of growth, or etching, may be false even where they agree. This model missed our pass mark against published processes (70% of each outcome right, and temperatures within 50 K, better than guessing their median and 75% in order). So did an earlier version, whose cases guided its changes. It ran at its own doses, on flat faces, and is fitted to no case, but wasn't built blind to any. Growth counted, self-limited or not, at any temperature that the paper tried, unless one foreign solid stayed favoured. The figures are rev-vdW-DF2's. Its new cases are too few for a pass. Of 6 processes that grew the metal, it grew it in 3, but all of those are just old cases with one more dose. In 6 that grew an oxide or a nitride, it grew no metal, but nothing else either. For 7 precursors, its temperatures of decomposition were a mean 219 K from the published ones (42% of the absolute temperature; +162 K with its sign), or 120 K (23%; +40 K) if their carbon can become graphite, against 85 K for guessing their median. Many of the published ones are only upper bounds, and one is disputed. On the old cases, which are no test of the changes, it grew the metal in 19 of the 24 that did (RPBE in 4, and rev-vdW-DF2 in 2 if every adsorbate crowds every other), and wrongly in 3 of the 11 that didn't. It was off by 78 K (16%; +58 K) in 18 lowest reported temperatures of growth, against 47 K for guessing, and by 267 K (50%; +255 K) in 8 of decomposition, or 126 K (24%; +37 K) with graphite, against 86 K. Temperatures outside 50 to 650 °C count as those ends, and without graphite 9 of the 15 precursors didn't decompose below 650 °C. Most of the processes that grew the metal burn the ligands of Ru, Rh or Ir, and none confirms the model's growth from a chloride, or of a silicide or an aluminide. The model also missed our pass mark on published processes for Co, Cu, Ni, Pt, W and four nitrides, with no silicide or aluminide among them. They were listed beforehand, but the model was then changed after runs on closely related cycles, and a few weren't calculated. In rev-vdW-DF2 it grew the metal in 13 of 15 that did (7 if every adsorbate crowds every other, and 4 in RPBE), though two of those were only a Cu precursor's own decomposition. The count stayed at 13 until more of nitrogen's steps were added, which made it 14, but that came after these results had been seen, so the gain is no test. It grew the metal in just 2 of 12 more that had been set aside as poorer tests. It grew a conducting nitride in 2 of 10 that did, and only from 450 °C. Of 28 that gave an oxide, another nitride or nothing, it wrongly grew the conductor in 11 (4 with that crowding), and nothing in 14. With O₂ or O₃ as the only co-reactant, all 12 processes of Co, Cu, Ni and W really gave oxides, but it gave the metal in 7. It was off by a mean 122 K (23% of the absolute temperature; +89 K with its sign) in 11 lowest reported temperatures of growth, most of all on the nitrides, against 79 K for guessing their median. In 11 temperatures of decomposition, many only bounds and none on Cu or Ni, it was off by 264 K (51%; +264 K), or 135 K (26%; +84 K) with graphite, against 66 K. Those figures count as 650 °C the 2 that didn't grow below that, and the 7 that didn't decompose (1 with graphite)."], "members": [{"member": "NiSi(010)", "note": "Any metal from the precursor by itself grows at this compound face's rates, though it would soon cover the face, so such growth may be false. As the precursor lands, a ligand already lets go of much of its hold on the metal, so its binding includes that, and its first barriers aren't those of the whole molecule. Whether a search finds such a form is partly chance, and can make similar precursors' binding differ by over 2 eV. The precursor's carbon has no sink in the model's main runs, so any that stays shuts the face, and limits the growth by assumption. A lack of deposition by the precursor alone, or a window's upper end, is therefore no sign that it's stable. In the other limit, if its carbon can also become graphite with no barrier, which may be too easy, the precursor alone still stops up to 650 °C in rev-vdW-DF2. Other residues, or fragments that don't reach bare C, can still shut the face, so that is no sign of stability either. Near or below the simulated amounts of N*, DFT's layers rebuild the face or react, so their saturation is unsure, and a real face may go on reacting.", "rev-vdW-DF2": 0.0, "optB88-vdW": 0.0, "RPBE": 0.0}, {"member": "NiSi(111)", "note": "Any metal from the precursor by itself grows at this compound face's rates, though it would soon cover the face, so such growth may be false. At 550 to 600 °C in optB88-vdW the deposit rises in step with the precursor's dose, though the precursor alone deposits almost nothing. That run has only the shared steps, and may crowd the precursor's own O, N or Si differently, so either result may be false. As the precursor lands, a ligand already lets go of much of its hold on the metal, so its binding includes that, and its first barriers aren't those of the whole molecule. Whether a search finds such a form is partly chance, and can make similar precursors' binding differ by over 2 eV. The precursor's carbon has no sink in the model's main runs, so any that stays shuts the face, and limits the growth by assumption. A lack of deposition by the precursor alone, or a window's upper end, is therefore no sign that it's stable. Only bare C atoms and chains become graphite, so any other fragments can jam the face, and delay that by over 100 K. Growth counts as self-limited at 525 °C in optB88-vdW, though it's unlimited at a lower temperature. Only thresholds tell the two apart, so it may still rise in step with the dose.", "rev-vdW-DF2": 0.0, "optB88-vdW": 0.0, "RPBE": 0.0}, {"member": "NiSi₂(111)", "note": "Any metal from the precursor by itself grows at this compound face's rates, though it would soon cover the face, so such growth may be false. As the precursor lands, a ligand already lets go of much of its hold on the metal, so its binding includes that, and its first barriers aren't those of the whole molecule. Whether a search finds such a form is partly chance, and can make similar precursors' binding differ by over 2 eV. The precursor's carbon has no sink in the model's main runs, so any that stays shuts the face, and limits the growth by assumption. A lack of deposition by the precursor alone, or a window's upper end, is therefore no sign that it's stable. Only bare C atoms and chains become graphite, so any other fragments can jam the face, and delay that by over 100 K.", "rev-vdW-DF2": 0.0, "optB88-vdW": 0.0, "RPBE": 0.0}, {"member": "δ-Ni₂Si(100)", "note": "Any metal from the precursor by itself grows at this compound face's rates, though it would soon cover the face, so such growth may be false. The precursor's carbon has no sink in the model's main runs, so any that stays shuts the face, and limits the growth by assumption. A lack of deposition by the precursor alone, or a window's upper end, is therefore no sign that it's stable. In the other limit, if its carbon can also become graphite with no barrier, which may be too easy, the precursor alone first goes on depositing at 200 °C in rev-vdW-DF2. Only bare C atoms and chains become graphite, so any other fragments can jam the face, and delay that by over 100 K. In rev-vdW-DF2 at 75 to 150 and 250 to 300 °C a dose converts or removes nearly all of the main solid in the one layer within reach, so with a deeper reach it might go on. Near or below the simulated amounts of Si*, DFT's layers rebuild the face or react, so their saturation is unsure, and a real face may go on reacting.", "rev-vdW-DF2": 0.0, "optB88-vdW": 0.0, "RPBE": 0.0}]}]}